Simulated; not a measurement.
{"title": "Electromigration barriers: the Si antisite with a vacancy in PdSi", "crystal": {"formula": "PdSi", "structure": "MnP type", "space group": "Pnma (62)", "r²SCAN conventional cell's edges in Å, and its angles": [5.583, 3.45, 6.13, 90.0, 90.0, 90.0]}, "method": "Plane-wave PAW DFT in our DFT code, in a periodic cell of 96 sites, at the perfect crystal's lattice at 0 K, with no spin–orbit coupling or zero-point energy. The learned potential PET-MAD proposed the starting structures, and gives none of the values. Structures and vibrations are r²SCAN's, without spin, with 0.25 eV of Gaussian smearing and k-points about 0.26 Å⁻¹ apart. Energies are single points on an interpolated mesh that is three times as fine, extrapolated from 0.15 eV of smearing to none, each with a search for lower electronic and magnetic states at 0.41 Å⁻¹. PBEsol and RPBE take those structures, scaled to their own volumes of the crystal. The smooth cutoff's middle is 390 eV in r²SCAN and 360 eV in the others. Each energy is corrected to zero pressure, by r²SCAN's stress and bulk modulus. The vibrations of form 2, form 3, form 5, form 4, form 6, form 7, the saddle of hop 20 and the saddle of hop 24 were run separately, in 78 minutes on an H100, and aren't among its listed runs.", "lab_check": "This method missed its lab check. The main method differed from the measured values of 12 energies of vacancies' formation and migration by 12% on average; 5 elements' activation energies of self-diffusion by 3% on average; 5 elements' diffusion coefficients at high temperatures by a factor of 6.9 on average (all too low); 7 tracers' activation energies in compounds by 27% on average (5 too high); and 4 tracers' diffusion coefficients in compounds by a factor of 110 on average (all too low). Those are in Al, Co, Cu, Mo, MoSi2, Ni2Si, Ni3Al, NiAl, TiAl and W, and we found no firm value for Ru, Rh or Ir. Only the compounds' tracers were outside our limits. Compounds were taken as exactly stoichiometric, though a slight excess of one element can move their energies by more than these misses.", "our_tests": "In r²SCAN, in five or six crystals of high symmetry, cells of over twice the size moved 24 single defects' formation energies by 2% on average (0.13 eV at most), and 10 vacancies' barriers by 2% (0.08 eV). One of those cells' 9 searches for an interstitial missed its lowest form, by 0.2 eV. Denser k-points moved such energies by under 1% on average, and prefactors by up to threefold. A second search, on another potential, repeated 20 of 20 defects' barriers, and VASP's single points differed on 13 by under 1% on average (0.04 eV at most). A search can still miss a lower form or route. ", "about": "As this defect travels it carries 2 Pd atoms the other way and 1 Si atom with it. A migration barrier is the highest saddle of the lowest route found on which the defect advances without end, over the lowest form that has the same atoms, which needn't lie on that route. How much it carries depends on its number too, so the activation energy adds its formation energy, with atoms taken from or given to the bulk. That is an effective energy at 300 °C, with the chemical potentials that the bulk's single defects set at the exact composition. Rates are from classical harmonic transition-state theory, with the forms in equilibrium with each other, and are poor for barriers under about 0.15 eV. All methods use r²SCAN's vibrations of all the free atoms, in which any mode under 1.0 THz counts as that, but for a saddle's unstable one. Diffusion is that of a walk on the listed hops. A hop with no prefactor of its own takes that of r²SCAN's limiting one, and a form with no vibrations of its own takes the entropy of r²SCAN's lowest. The walk's count of parallel paths can be threefold off. The temperatures stand for a working chip, an accelerated test and the hottest step in making its wiring, at zero pressure. The current's force isn't calculated here. Lengths are in Å, volumes in Å³, charges in e and moments in μB. Bader charges are rough, and are left out where the program found their basins unstable.", "search": {"about": "The potential tried hops of near atoms of either element into an empty site, and of two in a chain where one alone fell back. The defect had to stay within about 5 Å across, with at most three further misplaced atoms or empty sites. It sought no saddle over 7 eV. r²SCAN screened the likely hops by single points, and refined the lowest routes by climbing-image elastic bands.", "on the potential": {"forms": 365, "elastic bands": 2674}, "in r²SCAN": {"single points": 60, "relaxations": 25, "elastic bands": 34}}, "effective formation energy of its lowest form, eV": {"r²SCAN": 2.06, "PBEsol": 2.39, "RPBE": 1.82, "spread": "0.56 eV, or 27% of their mean size"}, "binding energy of form 1 against its parts far apart (Pd vacancy and Si on Pd's site), in eV, positive if bound": {"r²SCAN": 0.19, "PBEsol": 0.19, "RPBE": 0.16}, "supercell": [[0.0, -10.3501, 6.1305], [0.0, 10.3501, 6.1305], [-11.1664, 0.0, -6.1305]], "perfect crystal, in r²SCAN": {"Si": {"mean Bader charge": 0.62, "mean Bader volume": 12.7}, "Pd": {"mean Bader charge": -0.62, "mean Bader volume": 16.8}}, "forms, with energies over each method's lowest": [{"form": 1, "energy, eV": {"r²SCAN": 0.0, "PBEsol": 0.02, "RPBE": 0.01}, "in r²SCAN": {"parts": [{"part": "Pd vacancy", "neighbours": {"Si": "1 at 2.22, 1 at 2.25, 2 at 2.32, 1 at 2.57, 1 at 2.60, 1 at 2.90", "Pd": "2 at 2.82, 1 at 2.96"}, "neighbours in the perfect cell": {"Si": "1 at 2.44, 2 at 2.47, 1 at 2.53, 2 at 2.59", "Pd": "2 at 2.88, 2 at 2.91"}, "neighbours' mean Bader charges": {"Si": 0.45, "Pd": -0.73}}, {"part": "Si on Pd's site", "neighbours": {"Si": "1 at 2.40, 2 at 2.45, 2 at 2.52, 1 at 2.83", "Pd": "1 at 2.79, 1 at 2.91, 1 at 3.03"}, "Bader charge": 0.16, "Bader volume": 14.8}], "the parts' distances from each other, from an antisite's lattice site": [2.91], "structure": {"elements, in order": "Si49Pd46", "positions": [[-4.6021, -2.6201, 3.5318], [-0.9802, -0.8639, 2.6287], [-1.8332, -2.5877, 5.6953], [-3.7206, -0.7881, 0.4208], [-4.6722, 7.6405, 3.5509], [-0.9855, -0.8667, 8.7626], [-1.8349, 7.7675, 5.7135], [-3.7911, -0.8816, 6.5785], [-4.618, 0.8945, 3.4931], [-0.9642, 2.6089, 2.6312], [-1.8099, 0.8552, 5.6923], [-3.7903, 2.626, 0.4606], [-4.6135, -9.5074, 3.4825], [-0.9893, 2.598, 8.7477], [-1.808, 0.8713, -0.4464], [-3.759, 2.5983, 6.5584], [-4.6646, 4.4518, 3.5556], [-1.0002, -4.3126, 8.7694], [-1.8245, 4.3128, 5.6925], [-3.7725, -4.3092, 6.5678], [-4.6211, -6.0661, 3.5034], [-0.9899, -4.3092, 2.6182], [-1.8166, -6.0213, 5.703], [-3.9458, 6.0181, 6.4895], [-10.1845, 4.3158, -2.6271], [-6.5217, -4.4167, 2.6649], [-7.4003, 4.323, -0.4166], [-9.3475, -4.3122, 0.4467], [-10.1886, -2.5818, 3.5009], [-6.5154, -0.8559, 2.6], [-7.4057, -2.603, 5.7179], [-9.3374, -0.8801, 0.429], [-10.1877, 0.8638, -2.625], [-6.5628, -7.7981, 2.6445], [-7.3725, 0.8696, -0.4391], [-9.3386, -7.7471, 0.4204], [-10.1857, 0.8472, 3.5019], [-6.5492, 2.5936, 2.5968], [-7.3897, 0.8582, 5.6725], [-9.3457, 2.6029, 0.4641], [-10.188, 4.3163, 3.5009], [-6.4101, 6.039, 2.8918], [-7.3526, -6.0602, -0.4713], [-9.3475, 6.0435, 0.448], [-10.1762, -2.5807, -2.6274], [-6.539, 9.4987, 2.5891], [-7.3957, -2.5679, -0.4801], [-9.3368, -0.8819, 6.5781], [-5.6444, -2.693, 1.2397], [-0.0143, -0.8712, 4.9662], [-2.8077, -2.596, 1.8708], [-2.8158, -0.8507, 4.2289], [-5.5606, -2.6061, 7.2765], [-0.0134, -0.867, 11.0972], [-2.8021, -2.5948, 8.0527], [-2.8149, 9.4902, 4.2342], [-5.5392, 0.8621, 1.1497], [-0.0095, 2.5885, 4.9671], [-2.7546, 0.914, 1.9029], [-2.7953, 2.5711, 4.2441], [-5.5623, 0.8917, 7.2513], [-0.0237, -7.7644, 4.956], [-2.7782, 0.8551, 8.0169], [-2.8092, -7.744, 4.242], [-5.5624, 4.3374, 1.1563], [-0.0322, 6.044, 4.9568], [-2.802, 4.3278, 1.9248], [-2.8556, 6.0544, 4.2857], [-5.5573, -6.119, 1.1687], [0.0036, -4.3034, 4.9488], [-2.7888, 4.3529, 8.0126], [-2.8197, -4.3121, 4.2239], [-11.1496, -6.0227, 1.1689], [-5.6142, -4.3312, 4.9734], [-8.3457, -6.0285, 1.8834], [-8.3963, -4.3071, 4.2259], [-11.1691, -2.5949, 1.177], [-5.5948, -0.8706, 4.9238], [-8.3594, -2.5905, 1.8679], [-8.3685, -0.8802, 4.2307], [-11.1377, 0.868, -4.9564], [-5.5959, 2.5578, -1.1711], [-8.3514, -9.4768, 1.8835], [-8.3917, 2.6004, -1.8835], [-11.1438, 0.8596, 1.1784], [-5.5918, 2.6511, 4.9249], [-8.3479, 0.8463, 1.881], [-8.3972, 2.554, 4.2175], [-11.1519, 4.3222, 1.1679], [-8.3371, 4.333, 1.9148], [-8.3437, -4.3262, -1.8361], [-11.1482, 7.7641, 1.1772], [-5.5839, -0.8962, -1.1967], [-8.3333, 7.7501, 1.9258], [-8.3809, -0.8196, -1.9018]]}}}, {"form": 2, "energy, eV": {"r²SCAN": 0.0, "PBEsol": 0.0, "RPBE": 0.0}, "in r²SCAN": {"parts": ["Pd vacancy", "Si on Pd's site"], "the parts' distances from each other, from an antisite's lattice site": [4.16], "its vibrations' entropy over form 1's, with thermal expansion, in k": 0.7, "its share of these defects at 300 °C": 0.31}}, {"form": 3, "energy, eV": {"r²SCAN": 0.04, "PBEsol": 0.07, "RPBE": 0.06}, "in r²SCAN": {"parts": ["Pd vacancy", "Si on Pd's site"], "the parts' distances from each other, from an antisite's lattice site": [3.45], "its vibrations' entropy over form 1's, with thermal expansion, in k": 1.0, "its share of these defects at 300 °C": 0.19}}, {"form": 4, "energy, eV": {"r²SCAN": 0.05, "PBEsol": 0.06, "RPBE": 0.05}, "in r²SCAN": {"parts": ["Pd vacancy", "Si on Pd's site"], "the parts' distances from each other, from an antisite's lattice site": [4.5], "its vibrations' entropy over form 1's, with thermal expansion, in k": 0.6, "its share of these defects at 300 °C": 0.1}}, {"form": 5, "energy, eV": {"r²SCAN": 0.05, "PBEsol": 0.11, "RPBE": 0.06}, "in r²SCAN": {"parts": ["Pd vacancy", "Si on Pd's site"], "the parts' distances from each other, from an antisite's lattice site": [4.47], "other atoms far off any site, with that distance": [["Si", 0.95]], "its vibrations' entropy over form 1's, with thermal expansion, in k": 0.8, "its share of these defects at 300 °C": 0.13}}, {"form": 6, "energy, eV": {"r²SCAN": 0.08, "PBEsol": 0.1, "RPBE": 0.08}, "in r²SCAN": {"parts": ["Pd vacancy", "Si on Pd's site"], "the parts' distances from each other, from an antisite's lattice site": [4.47], "its vibrations' entropy over form 1's, with thermal expansion, in k": 0.3, "its share of these defects at 300 °C": 0.05}}, {"form": 7, "energy, eV": {"r²SCAN": 0.12, "PBEsol": 0.12, "RPBE": 0.1}, "in r²SCAN": {"parts": ["Pd vacancy", "Si on Pd's site"], "the parts' distances from each other, from an antisite's lattice site": [4.51], "its vibrations' entropy over form 1's, with thermal expansion, in k": 1.2, "its share of these defects at 300 °C": 0.04}}, {"form": 8, "energy, eV": {"r²SCAN": 0.12, "PBEsol": 0.14, "RPBE": 0.11}, "in r²SCAN": {"parts": ["Pd vacancy", "Si on Pd's site"], "the parts' distances from each other, from an antisite's lattice site": [4.47]}}, {"form": 9, "energy, eV": {"r²SCAN": 0.14, "PBEsol": 0.15, "RPBE": 0.13}, "in r²SCAN": {"parts": ["Pd vacancy", "Si on Pd's site"], "the parts' distances from each other, from an antisite's lattice site": [4.51]}}, {"form": 10, "energy, eV": {"r²SCAN": 0.16, "PBEsol": 0.22, "RPBE": 0.16}, "in r²SCAN": {"parts": ["Pd vacancy", "Si on Pd's site"], "the parts' distances from each other, from an antisite's lattice site": [2.88]}}, {"form": 11, "energy, eV": {"r²SCAN": 0.28, "PBEsol": 0.31, "RPBE": 0.26}, "in r²SCAN": {"parts": ["Pd vacancy", "Si on Pd's site"], "the parts' distances from each other, from an antisite's lattice site": [2.88]}}, {"form": 12, "energy, eV": {"r²SCAN": 0.57, "PBEsol": 0.76, "RPBE": 0.5}, "in r²SCAN": {"parts": ["Si vacancy", "Si on Pd's site", "Si on Pd's site"], "the parts' distances from each other, from an antisite's lattice site": [2.59, 2.53, 4.47]}}, {"form": 13, "energy, eV": {"r²SCAN": 0.66, "PBEsol": 0.75, "RPBE": 0.6}, "in r²SCAN": {"parts": ["Si vacancy", "Si on Pd's site", "Si on Pd's site"], "the parts' distances from each other, from an antisite's lattice site": [2.47, 2.44, 4.51]}}, {"form": 14, "energy, eV": {"r²SCAN": 0.88, "PBEsol": 1.02, "RPBE": 0.77}, "in r²SCAN": {"parts": ["Si vacancy", "Si on Pd's site", "Si on Pd's site"], "the parts' distances from each other, from an antisite's lattice site": [2.47, 2.53, 4.16]}}, {"form": 15, "energy, eV": {"r²SCAN": 1.03, "PBEsol": 1.2, "RPBE": 0.98}, "in r²SCAN": {"parts": ["Pd vacancy", "Pd vacancy", "Si on Pd's site", {"part": "Pd interstitial", "neighbours": {"Si": "3 at 2.34, 1 at 2.36, 1 at 2.55, 1 at 2.80", "Pd": "1 at 2.87, 2 at 2.89"}}], "the parts' distances from each other, from an antisite's lattice site": [3.45, 2.91, 2.12, 2.91, 2.12, 1.85]}}, {"form": 16, "energy, eV": {"r²SCAN": 1.5, "PBEsol": 1.59, "RPBE": 1.39}, "in r²SCAN": {"parts": ["Pd vacancy", "Pd vacancy", "Si on Pd's site", {"part": "Pd interstitial", "neighbours": {"Si": "1 at 2.30, 1 at 2.38, 2 at 2.42, 1 at 2.44", "Pd": "2 at 2.77, 1 at 2.81"}}], "dumbbell": "Pd and Si share Si's site, 2.30 Å apart.", "the parts' distances from each other, from an antisite's lattice site": [4.47, 2.88, 2.41, 2.91, 2.18, 2.14], "other atoms far off any site, with that distance": [["Si", 1.15]]}}, {"form": 17, "energy, eV": {"r²SCAN": 1.73, "PBEsol": 1.79, "RPBE": 1.59}, "in r²SCAN": {"parts": ["Pd vacancy", "Pd vacancy", "Si on Pd's site", {"part": "Pd interstitial", "neighbours": {"Si": "1 at 2.26, 1 at 2.37, 2 at 2.39, 1 at 2.55, 1 at 2.85", "Pd": "1 at 2.67, 1 at 2.80, 1 at 2.84"}}], "the parts' distances from each other, from an antisite's lattice site": [4.47, 2.88, 2.6, 2.91, 2.04, 2.09]}}, {"form": 18, "energy, eV": {"r²SCAN": 2.08, "PBEsol": 2.03, "RPBE": 1.81}, "in r²SCAN": {"parts": ["Pd vacancy", "Si on Pd's site"], "the parts' distances from each other, from an antisite's lattice site": [4.16], "other atoms far off any site, with that distance": [["Si", 1.46], ["Pd", 0.96], ["Si", 0.75]]}}], "hops, with energies likewise": [{"hop": 1, "from form": 8, "to form": 5, "moves": ["Si goes 0.7 Å along about ⟨211⟩, from Si's site to off the sites"], "saddle, eV": {"r²SCAN": 0.13, "PBEsol": 0.14, "RPBE": 0.12}}, {"hop": 2, "from form": 1, "to form": 1, "moves": ["Si goes 2.91 Å along about ⟨011⟩, from Pd's site to Pd's site"], "saddle, eV": {"r²SCAN": 0.53, "PBEsol": 0.5, "RPBE": 0.48}}, {"hop": 3, "from form": 2, "to form": 2, "moves": ["Si goes 2.0 Å along about ⟨102⟩, from Si's site to Pd's site", "Si goes 1.98 Å, from Pd's site to Si's site"], "saddle, eV": {"r²SCAN": 0.57, "PBEsol": 0.58, "RPBE": 0.52}}, {"hop": 4, "from form": 12, "to form": 5, "moves": ["Si goes 1.62 Å, from Pd's site to off the sites"], "saddle, eV": {"r²SCAN": 0.6, "PBEsol": 0.71, "RPBE": 0.52}}, {"hop": 5, "from form": 11, "to form": 10, "moves": ["Si goes 2.51 Å, from Pd's site to Pd's site"], "saddle, eV": {"r²SCAN": 0.69, "PBEsol": 0.77, "RPBE": 0.66}}, {"hop": 6, "from form": 6, "to form": 12, "moves": ["Si goes 1.84 Å along about ⟨10-2⟩, from Si's site to Pd's site"], "saddle, eV": {"r²SCAN": 0.74, "PBEsol": 0.85, "RPBE": 0.65}}, {"hop": 7, "from form": 13, "to form": 7, "moves": ["Si goes 2.32 Å, from Pd's site to Si's site"], "saddle, eV": {"r²SCAN": 0.71, "PBEsol": 0.73, "RPBE": 0.64}}, {"hop": 8, "from form": 2, "to form": 14, "moves": ["Si goes 2.21 Å, from Si's site to Pd's site"], "saddle, eV": {"r²SCAN": 0.9, "PBEsol": 0.99, "RPBE": 0.78}}, {"hop": 9, "from form": 9, "to form": 13, "moves": ["Si goes 1.88 Å along about ⟨10-1⟩, from Si's site to Pd's site"], "saddle, eV": {"r²SCAN": 0.95, "PBEsol": 0.88, "RPBE": 0.84}}, {"hop": 10, "from form": 14, "to form": 2, "moves": ["Si goes 1.73 Å along about ⟨102⟩, from Pd's site to Si's site"], "saddle, eV": {"r²SCAN": 0.95, "PBEsol": 1.03, "RPBE": 0.84}}, {"hop": 11, "from form": 4, "to form": 5, "moves": ["Pd goes 2.84 Å, from Pd's site to Pd's site", "Si goes 0.85 Å along about ⟨211⟩, from Si's site to off the sites"], "saddle, eV": {"r²SCAN": 1.2, "PBEsol": 1.31, "RPBE": 1.08}}, {"hop": 12, "from form": 1, "to form": 15, "moves": ["Pd goes 2.1 Å, from Pd's site to off the sites"], "saddle, eV": {"r²SCAN": 1.28, "PBEsol": 1.43, "RPBE": 1.17}, "r²SCAN Vineyard prefactor from form 1, THz": 1.1}, {"hop": 13, "from form": 1, "to form": 3, "moves": ["Pd goes 2.89 Å, from Pd's site to Pd's site"], "saddle, eV": {"r²SCAN": 1.47, "PBEsol": 1.5, "RPBE": 1.32}}, {"hop": 14, "from form": 10, "to form": 9, "moves": ["Pd goes 2.85 Å along about ⟨01-1⟩, from Pd's site to Pd's site"], "saddle, eV": {"r²SCAN": 1.58, "PBEsol": 1.64, "RPBE": 1.41}}, {"hop": 15, "from form": 2, "to form": 2, "moves": ["Pd goes 3.39 Å along about ⟨010⟩, from Pd's site to Pd's site", "Si goes 2.28 Å along about ⟨102⟩, from Si's site to Pd's site", "Si goes 2.05 Å, from Pd's site to Si's site", "Si swings aside and back"], "saddle, eV": {"r²SCAN": 1.51, "PBEsol": 1.7, "RPBE": 1.39}}, {"hop": 16, "from form": 5, "to form": 11, "moves": ["Pd goes 2.91 Å, from Pd's site to Pd's site", "Si goes 0.8 Å, from off the sites to Si's site"], "saddle, eV": {"r²SCAN": 1.66, "PBEsol": 1.68, "RPBE": 1.49}, "note": "To within 0.15 Å, its saddle is also that of hop 17, and they share its rate in the diffusion."}, {"hop": 17, "from form": 11, "to form": 8, "moves": ["Pd goes 2.93 Å along about ⟨011⟩, from Pd's site to Pd's site"], "saddle, eV": {"r²SCAN": 1.66, "PBEsol": 1.68, "RPBE": 1.49}, "note": "To within 0.15 Å, its saddle is also that of hop 16, and they share its rate in the diffusion."}, {"hop": 18, "from form": 10, "to form": 17, "moves": ["Pd goes 2.04 Å, from Pd's site to off the sites"], "saddle, eV": {"r²SCAN": 1.77, "PBEsol": 1.84, "RPBE": 1.61}}, {"hop": 19, "from form": 1, "to form": 16, "moves": ["Pd goes 2.39 Å along about ⟨-121⟩, from Pd's site to off the sites", "Si goes 1.12 Å, from Si's site to off the sites"], "saddle, eV": {"r²SCAN": 1.82, "PBEsol": 1.87, "RPBE": 1.64}}, {"hop": 20, "from form": 16, "to form": 17, "moves": ["Si goes 1.31 Å along about ⟨-111⟩, from off the sites to Si's site"], "saddle, eV": {"r²SCAN": 1.86, "PBEsol": 1.89, "RPBE": 1.7}, "r²SCAN Vineyard prefactor from form 1, THz": 2.6}, {"hop": 21, "from form": 7, "to form": 1, "moves": ["Pd goes 2.78 Å, from Pd's site to Pd's site"], "saddle, eV": {"r²SCAN": 2.08, "PBEsol": 2.17, "RPBE": 1.85}, "r²SCAN Vineyard prefactor from form 1, THz": 39.0}, {"hop": 22, "from form": 18, "to form": 2, "moves": ["Pd goes 1.79 Å along about ⟨201⟩, from off the sites to Pd's site", "Si goes 1.77 Å along about ⟨01-2⟩, from off the sites to Si's site"], "saddle, eV": {"r²SCAN": 2.13, "PBEsol": 2.04, "RPBE": 1.84}}, {"hop": 23, "from form": 6, "to form": 1, "moves": ["Pd goes 2.79 Å, from Pd's site to Pd's site"], "saddle, eV": {"r²SCAN": 2.19, "PBEsol": 2.27, "RPBE": 1.94}}, {"hop": 24, "from form": 3, "to form": 4, "moves": ["Pd goes 2.82 Å, from Pd's site to Pd's site"], "saddle, eV": {"r²SCAN": 2.18, "PBEsol": 2.27, "RPBE": 1.94}, "r²SCAN Vineyard prefactor from form 1, THz": 48.0}], "directions": {"along a": {"the hops in one period of r²SCAN's route, each in some orientation and sense": [21, 2, 19, 20, 18, 14, 9, 7, 21, 2, 19, 20, 18, 14, 9, 7], "limiting hop": {"r²SCAN": 21, "PBEsol": 21, "RPBE": 21}, "migration barrier, eV": {"r²SCAN": 2.08, "PBEsol": 2.17, "RPBE": 1.85, "spread": "0.31 eV, or 15% of their mean size"}, "activation energy, with its formation, eV": {"r²SCAN": 4.14, "PBEsol": 4.55, "RPBE": 3.68, "spread": "0.88 eV, or 21% of their mean size"}, "r²SCAN migration volume": 4.9, "rates": {"r²SCAN unstable mode, i THz": 3.2, "r²SCAN Vineyard prefactor from form 1, in the fixed cell, THz": 39.0, "prefactor with thermal expansion, as used, THz": 310.0, "prefactor in a method with another limiting hop or lowest form, from r²SCAN's vibrations of those, with thermal expansion, as used, THz": {"PBEsol": 160.0, "RPBE": 160.0}, "log10 of the passages over one such saddle each way, per second, over the number of defects in the lowest form": {"100 °C": {"r²SCAN": -13.6, "PBEsol": -15.0, "RPBE": -10.8, "spread": 4.2}, "300 °C": {"r²SCAN": -3.8, "PBEsol": -4.8, "RPBE": -2.1, "spread": 2.7}, "400 °C": {"r²SCAN": -1.1, "PBEsol": -2.0, "RPBE": 0.3, "spread": 2.3}}}, "log10 of the defect's own diffusion coefficient at 300 °C, in cm²/s": {"r²SCAN": -19.6, "PBEsol": -20.3, "RPBE": -17.7}, "limiting saddle, in r²SCAN": {"moving atoms": [{"element": "Pd", "off the straight line": 0.06, "neighbours": {"Si": "1 at 2.29, 1 at 2.32, 1 at 2.33, 1 at 2.64, 1 at 2.79, 1 at 2.82"}, "Bader charge": -0.84, "Bader volume": 20.1}], "structure": {"elements, in order": "Si49Pd46", "positions": [[-4.5714, -2.6114, 3.6175], [-0.9749, -0.8752, 2.6396], [-1.808, -2.5862, 5.7231], [-3.7258, -0.7725, 0.4199], [-4.8388, 7.5421, 3.5711], [-1.0014, -0.8987, 8.747], [-1.8541, 7.751, 5.7111], [-3.74, -0.865, 6.579], [-4.5945, 0.9091, 3.5067], [-0.9773, 2.6381, 2.6147], [-1.8122, 0.8733, 5.6845], [-3.7355, 2.61, 0.4439], [-4.583, -9.4916, 3.4765], [-0.9711, 2.6039, 8.7616], [-1.8172, 0.8484, -0.453], [-3.7395, 2.6152, 6.5674], [-4.8176, 4.5395, 3.5437], [-1.0093, -4.3108, 8.7499], [-1.8375, 4.3316, 5.6948], [-3.7726, -4.3112, 6.5693], [-4.594, -6.0619, 3.5396], [-0.9431, -4.306, 2.6463], [-1.7889, -6.0186, 5.7275], [-3.9539, 5.9932, 6.5151], [-10.2029, 4.332, -2.6384], [-6.5182, -4.4117, 2.6815], [-7.422, 4.2809, -0.4591], [-9.0085, -4.3151, 0.1069], [-10.2098, -2.6008, 3.4852], [-6.4974, -0.8101, 2.639], [-7.4182, -2.5685, 5.6762], [-9.3444, -0.9024, 0.4644], [-10.1946, 0.864, -2.629], [-6.5657, -7.8214, 2.6618], [-7.381, 0.8655, -0.4328], [-9.3557, -7.7423, 0.4556], [-10.1993, 0.8356, 3.495], [-6.5697, 2.5769, 2.638], [-7.3993, 0.8572, 5.6775], [-9.3578, 2.5789, 0.4349], [-10.1822, 4.282, 3.5161], [-6.5744, 6.0346, 2.2922], [-7.3974, -6.2394, -0.3364], [-9.3812, 6.0438, 0.4503], [-10.1655, -2.5554, -2.6146], [-6.5578, 9.5246, 2.6135], [-7.3195, -2.3996, -0.3174], [-9.353, -0.8688, 6.5474], [-5.5632, -2.6481, 1.3593], [-0.0107, -0.8469, 4.9781], [-2.8265, -2.5955, 1.8749], [-2.811, -0.8574, 4.2379], [-5.572, -2.5035, 7.234], [-0.0224, -0.8733, 11.0851], [-2.8409, -2.6244, 8.0635], [-2.8189, 9.4639, 4.2351], [-5.5328, 0.8972, 1.1707], [-0.0164, 2.5906, 4.954], [-2.7444, 0.911, 1.9153], [-2.7957, 2.5931, 4.2499], [-5.5537, 0.882, 7.2701], [-0.0279, -7.796, 4.9726], [-2.7603, 0.8633, 8.0214], [-2.7984, -7.7386, 4.2453], [-5.5738, 4.22, 1.1037], [-0.0684, 6.0416, 4.9623], [-2.8325, 4.3529, 1.9322], [-2.9233, 6.0557, 4.2833], [-5.5313, -6.1623, 1.2327], [0.1038, -4.3032, 4.9386], [-2.7608, 4.3623, 8.0407], [-2.7701, -4.3065, 4.2485], [-11.1206, -6.033, 1.1624], [-5.5961, -4.339, 4.9934], [-8.3336, -5.9941, 1.9317], [-8.3995, -4.3095, 4.2654], [-11.1481, -2.5803, 1.1687], [-5.5863, -0.8237, 4.9465], [-8.3497, -2.6365, 1.9084], [-8.377, -0.8688, 4.2055], [-11.1524, 0.8566, -4.9504], [-5.5895, 2.5348, -1.1733], [-8.359, -9.4924, 1.8791], [-8.4046, 2.5728, -1.909], [-11.152, 0.8625, 1.1819], [-5.5841, 2.6376, 4.9488], [-8.3519, 0.8432, 1.8792], [-8.426, 2.541, 4.211], [-11.1541, 4.3224, 1.1662], [-6.9808, 6.0382, 4.5486], [-8.3631, 4.3225, 1.8859], [-11.1638, 7.7618, 1.1751], [-5.5785, -0.8296, -1.2084], [-8.3554, 7.7564, 1.8924], [-8.3971, -0.8335, -1.8946]]}}}, "along b": {"the hops in one period of r²SCAN's route, each in some orientation and sense": [12, 12, 2, 12, 12, 2], "limiting hop": {"r²SCAN": 12, "PBEsol": 12, "RPBE": 12}, "migration barrier, eV": {"r²SCAN": 1.28, "PBEsol": 1.43, "RPBE": 1.17, "spread": "0.26 eV, or 20% of their mean size"}, "activation energy, with its formation, eV": {"r²SCAN": 3.34, "PBEsol": 3.82, "RPBE": 3.0, "spread": "0.83 eV, or 24% of their mean size"}, "r²SCAN migration volume": 6.9, "rates": {"r²SCAN unstable mode, i THz": 2.1, "r²SCAN Vineyard prefactor from form 1, in the fixed cell, THz": 1.1, "prefactor with thermal expansion, as used, THz": 20.0, "prefactor in a method with another limiting hop or lowest form, from r²SCAN's vibrations of those, with thermal expansion, as used, THz": {"PBEsol": 10.0, "RPBE": 10.0}, "log10 of the passages over one such saddle each way, per second, over the number of defects in the lowest form": {"100 °C": {"r²SCAN": -4.0, "PBEsol": -6.4, "RPBE": -2.8, "spread": 3.6}, "300 °C": {"r²SCAN": 2.1, "PBEsol": 0.4, "RPBE": 2.7, "spread": 2.3}, "400 °C": {"r²SCAN": 3.7, "PBEsol": 2.3, "RPBE": 4.2, "spread": 1.9}}}, "log10 of the defect's own diffusion coefficient at 300 °C, in cm²/s": {"r²SCAN": -14.8, "PBEsol": -16.1, "RPBE": -13.9}, "limiting saddle, in r²SCAN": {"moving atoms": [{"element": "Pd", "off the straight line": 0.22, "neighbours": {"Si": "2 at 2.32, 1 at 2.35, 1 at 2.38, 1 at 2.60", "Pd": "1 at 2.89"}, "Bader charge": -0.91, "Bader volume": 19.5}], "structure": {"elements, in order": "Si49Pd46", "positions": [[-4.5341, -2.5699, 3.602], [-0.9794, -0.8575, 2.6241], [-1.8196, -2.5808, 5.6749], [-3.6986, -0.6675, 0.4648], [-4.6925, 7.3675, 3.3483], [-1.0134, -0.8658, 8.7649], [-1.8193, 7.748, 5.7146], [-3.7785, -0.8608, 6.5797], [-4.6129, 0.9407, 3.5296], [-0.9481, 2.6146, 2.6345], [-1.8146, 0.8685, 5.71], [-3.7648, 2.5981, 0.4106], [-4.6916, -9.6885, 3.5093], [-0.9884, 2.5896, 8.7453], [-1.8038, 0.869, -0.4515], [-3.7722, 2.601, 6.578], [-4.6519, 4.5155, 3.4996], [-0.9533, -4.2988, 8.7462], [-1.8201, 4.3099, 5.7108], [-3.7844, -4.3304, 6.5535], [-4.623, -6.0779, 3.5061], [-0.983, -4.305, 2.6189], [-1.7998, -6.0302, 5.6882], [-3.8729, 6.0025, 6.4783], [-10.1892, 4.3199, -2.6368], [-6.5515, -4.4498, 2.6692], [-7.3991, 4.3036, -0.4516], [-9.3285, -4.3093, 0.4214], [-10.1862, -2.5782, 3.4967], [-6.5451, -0.6536, 2.7109], [-7.4229, -2.578, 5.706], [-9.3211, -0.859, 0.4171], [-10.1948, 0.8846, -2.6395], [-6.5415, -7.7786, 2.6067], [-7.3651, 0.8895, -0.4599], [-9.3429, -7.7525, 0.4314], [-10.2027, 0.8473, 3.4992], [-6.5651, 2.6279, 2.6383], [-7.4066, 0.8833, 5.7001], [-9.3399, 2.583, 0.424], [-10.2085, 4.2982, 3.4953], [-6.5409, 5.954, 2.6716], [-7.3522, -6.0287, -0.4702], [-9.3471, 6.0617, 0.4509], [-10.1808, -2.5757, -2.6329], [-6.4603, 9.5583, 2.75], [-7.4216, -2.5808, -0.5633], [-9.3422, -0.8723, 6.5902], [-5.8589, -2.5314, 1.5579], [-0.0024, -0.8544, 4.9515], [-2.7883, -2.5841, 1.8715], [-2.8075, -0.8287, 4.2301], [-5.5791, -2.5382, 7.2664], [-0.0302, -0.873, 11.0961], [-2.7879, -2.6226, 8.019], [-2.846, 9.4699, 4.274], [-5.5356, 0.9473, 1.1645], [-0.0193, 2.5998, 4.9694], [-2.7399, 0.9496, 1.9415], [-2.7893, 2.59, 4.2624], [-5.5558, 0.9404, 7.2011], [-0.0226, -7.7761, 4.9587], [-2.8148, 0.843, 8.0467], [-2.8, -7.7385, 4.2413], [-5.5631, 4.2446, 1.0881], [-0.0228, 6.0442, 4.9578], [-2.788, 4.3001, 1.8858], [-2.7914, 6.0087, 4.2387], [-5.5352, -6.0323, 1.1441], [0.0006, -4.2967, 4.9482], [-2.7702, 4.3187, 8.032], [-2.8109, -4.3299, 4.2252], [-11.1387, -6.0187, 1.1591], [-5.6076, -4.3125, 4.9574], [-8.3477, -6.0266, 1.8787], [-8.397, -4.3097, 4.2345], [-11.1552, -2.5676, 1.1605], [-5.6054, -0.8274, 4.9712], [-8.3749, -2.5877, 1.8378], [-8.4054, -0.8499, 4.2396], [-11.1313, 0.8606, -4.9627], [-5.5912, 2.4767, -1.226], [-8.3318, -9.4798, 1.8989], [-8.4005, 2.618, -1.9143], [-11.1581, 0.8555, 1.1775], [-5.5835, 2.7431, 4.9125], [-8.3583, 0.8578, 1.8855], [-8.4096, 2.5689, 4.231], [-11.1414, 4.3222, 1.169], [-8.352, 4.3054, 1.8872], [-8.3815, -4.3605, -1.8781], [-11.1411, 7.7677, 1.1779], [-5.0647, -2.2518, -0.6129], [-8.3272, 7.7608, 1.9296], [-8.3742, -0.7975, -1.8842]]}}}, "along c": {"the hops in one period of r²SCAN's route, each in some orientation and sense": [21, 19, 20, 18, 14, 9, 7, 21, 19, 20, 18, 14, 9, 7], "limiting hop": {"r²SCAN": 21, "PBEsol": 21, "RPBE": 21}, "energies and rates": "the same as along a", "log10 of the defect's own diffusion coefficient at 300 °C, in cm²/s": {"r²SCAN": -19.6, "PBEsol": -20.2, "RPBE": -17.6}}}, "for reference, copper's vacancy, calculated alike": {"migration barrier, eV": {"r²SCAN": 0.81, "PBEsol": 0.82, "RPBE": 0.69}, "activation energy, with its formation, eV": {"r²SCAN": 1.96, "PBEsol": 2.07, "RPBE": 1.68}}, "doubts": ["Some of these results are doubtful; see the notes after them."], "notes_on_the_results": {"doubts": ["The potential's search left paths untried or unsettled that might be lower."]}, "run_times": ["r²SCAN relaxation of the crystal, and its stresses in each functional, in our DFT code (8 atoms): 150 s on 16 vCPUs (AMD EPYC).", "r²SCAN relaxation in our DFT code (96 atoms): 15 s on 16 vCPUs (AMD EPYC).", "r²SCAN single point, with a search for lower electronic states, in our DFT code (96 atoms): 338 s on 16 vCPUs (AMD EPYC).", "PBEsol single point, with a search for lower electronic states, in our DFT code (96 atoms): 97 s on 16 vCPUs (AMD EPYC).", "RPBE single point, with a search for lower electronic states, in our DFT code (96 atoms): 88 s on 16 vCPUs (AMD EPYC).", "r²SCAN vibrations in our DFT code, 5 runs (95 to 96 atoms): 14 to 482 s each on one H200.", "search for forms and paths on a learned potential (95 atoms): 12,720 s on 16 vCPUs (AMD EPYC).", "r²SCAN single points on proposed structures in our DFT code, 8 runs (95 atoms): 11 to 22 s each on one H200.", "r²SCAN relaxation in our DFT code, 20 runs (95 atoms): 7 to 17 s each on one H200.", "r²SCAN climbing-image elastic band in our DFT code, 23 runs (95 atoms): 14 to 45 s each on one H200.", "r²SCAN single point, with a search for lower electronic states, in our DFT code, 35 runs (95 atoms): 15 to 28 s each on one H200.", "PBEsol single point, with a search for lower electronic states, in our DFT code, 35 runs (95 atoms): 11 to 20 s each on one H200.", "RPBE single point, with a search for lower electronic states, in our DFT code, 35 runs (95 atoms): 11 to 28 s each on one H200.", "search for forms and paths on a learned potential (95 atoms): 3,828 s on 32 vCPUs (Intel Xeon).", "r²SCAN single points on proposed structures in our DFT code, 3 runs (95 atoms): 9 to 18 s each on one H100.", "r²SCAN relaxation in our DFT code, 5 runs (95 atoms): 10 to 14 s each on one H100.", "r²SCAN climbing-image elastic band in our DFT code, 11 runs (95 atoms): 21 to 39 s each on one H100.", "r²SCAN single point, with a search for lower electronic states, in our DFT code, 8 runs (95 atoms): 17 to 23 s each on one H100.", "PBEsol single point, with a search for lower electronic states, in our DFT code, 8 runs (95 atoms): 12 to 21 s each on one H100.", "RPBE single point, with a search for lower electronic states, in our DFT code, 8 runs (95 atoms): 12 to 20 s each on one H100.", "r²SCAN vibrations, for some of the atoms, in our DFT code, 6 runs (95 atoms): 80 to 117 s each on one H100."]}